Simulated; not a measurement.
{"material": "Pm-3m ScAl₃(110) on F-43m CdTe(110)", "family": "metals on semiconductors and insulators", "design": {"substrate": "CdTe", "film": "ScAl3", "fit": 1}, "method": "One abrupt interface between two stoichiometric slabs in vacuum, at 0 K, with the film strained to the substrate. Indices are on the axes of each space group's standard setting. Each crystal was relaxed beforehand in r²SCAN+rVV10 in VASP. The learned potential PET-MAD ranked its faces and endings, and with D3 chose the arrangement, and but for magnetic metals and some other magnets set the film's thinning and inner displacements and each slab's far face, which DFT holds as they are. r²SCAN+rVV10 in our DFT code (PAW, 480 eV, dipole correction) relaxed up to 6 Å on each side of the interface, and the same atoms of each slab alone, for up to three pairs of endings. The values are those of the pair with the highest work of separation less the cost of its two cuts, which is the potential's less what the bare slabs gain in DFT. Band edges are those of the unstrained bulk crystals in HSE06, plus any spin–orbit shift from r²SCAN in VASP, lined up by the atoms' potentials in each slab's middle, and followed to the interface along any field there.", "check_against_measurements": {"summary": "The barriers were compared with published measurements on 249 pairs, whatever face was measured and with a pair's two barriers related by its measured gap, and were 0.45 eV off for electrons and 0.53 for holes (root mean square), with the largest misses on wide gaps. Their differences between two substrates under one metal beat predicting none, though for electrons only narrowly without the gaps of over 5 eV, but those between two metals on one substrate didn't: they were 0.44 eV off against 0.38, though 70% of those measured at 0.2 eV or more had the right sign. The works were compared with those of 62 pairs, mostly from liquid drops on ceramics or glass and then raised by 28% (the median by which the solid metals' calculated surface energies exceed their liquids' measured surface tensions), and were 0.76 J/m² too high on average, most of all on nitrides, SiC and diamond, and their differences were worse than predicting none (1.04 against 0.54 J/m²). The dipole is unchecked. Where two metals' barriers were calculated to differ by 0.65 eV or more, the measured difference was typically a third of that, so a ranking of metals is the calculation's, and may not hold in real contacts. The 25 electron barriers that were calculated at 0.6 eV or less, with 1.5 eV or more for holes, were 0.5 eV too low on average. About a fifth of the library was added after this comparison: most of its magnets, ordered alloys and semimetals, every crystal of over 24 atoms, and those with Pr, Nd or a noble gas. Eleven electron barriers with those metals, seven of them Cr's, were then 0.77 eV off, or 0.43 without Cr on BN, which was 2.2 eV too low. Three more were stopped unfinished.", "properties": {"electron barrier": {"bar": "missed, with an error in a change of substrate of 0.63 eV, against a bar of 0.40 and 1.31 for predicting no change", "least_change_taken_as_resolved": "0.65 eV"}, "hole barrier": {"bar": "missed, with an error in a change of substrate of 0.80 eV, against a bar of 0.40 and 1.71 for predicting no change", "least_change_taken_as_resolved": "0.8 eV"}}, "failed": {"a barrier's change between two metals on one substrate": "an error of 0.44 eV, against a bar of 0.40 and 0.38 for predicting no change", "work of separation": "an error in a change of 1.04 J/m², against a bar of 0.45 and 0.54 for predicting no change"}}, "known_limit": "Against measurements of liquid metals on crystals with a gap, this method's works of separation did worse than predicting no change. They are those of ideal, clean faces, and can be many times the measured ones, above all on diamond, SiC and nitrides. Our DFT code often warns that a k-mesh, which is shifted off Γ, lacks the crystal's symmetry. For 107 bulk crystals with that warning, the HSE06 gaps were within 0.1 eV of VASP's. Its effect on the slabs is untested.", "warnings": ["Nothing tests how far the two crystals would react in time, or whether this interface could be grown. Other faces, endings or oxygen contents can give very different values."], "caution": "Some of these results are doubtful; see the notes after them.", "substrate": {"formula": "CdTe", "space_group": "F-43m", "lattice_lengths_A": [6.527, 6.527, 6.527], "face": "(110)", "cells_in_the_ending": 1, "outer_planes_before_relaxing": "CdTe, CdTe at 2.3 Å", "on_the_relaxed_bare_face": "each element's outermost atom lies at a depth of 0.0 Å for Te and 0.8 Å for Cd", "hse06_gap_eV": 1.29, "r2scan_rvv10_gap_without_spin_orbit_coupling_eV": 1.17, "spin_orbit_coupling_included": true, "bare_ionisation_energy_eV": 5.45, "bare_electron_affinity_eV": 4.16}, "film": {"formula": "ScAl3", "space_group": "Pm-3m", "lattice_lengths_A": [4.079, 4.079, 4.079], "face": "(110)", "cells_in_the_ending": 1, "outer_planes_before_relaxing": "ScAl, Al₂ at 1.4 Å, ScAl at 2.9 Å", "on_the_relaxed_bare_face": "each element's outermost atom lies at a depth of 0.0 Å for Sc and 0.0 Å for Al", "note": "The lattice lengths are the unstrained crystal's, and the bare levels the strained film's.", "bare_work_function_eV": 3.52}, "fit": "4 cells of ScAl₃(110) on 3 of CdTe(110), with [001] along [1-1-2], in 90.4 Å² and 124 atoms; the film is strained by −2.0% and −2.0% in the plane and +1.3% along its normal", "values": {"electron_barrier_eV": 0.24, "hole_barrier_eV": 1.05, "work_of_separation_J_per_m2": 1.11, "shortest_distance_across_A": 2.62, "interface_dipole_eV": -0.87}, "standard_errors": {}, "definitions": {"electron_barrier_eV": "The substrate's conduction edge less the Fermi level.", "hole_barrier_eV": "The Fermi level less the substrate's valence edge.", "work_of_separation_J_per_m2": "The energy to part the interface into two relaxed slabs, with the film still strained.", "shortest_distance_across_A": "The shortest distance between an atom of the substrate and one of the film.", "interface_dipole_eV": "How far joining raises the film's levels against the substrate's, from where a common vacuum level puts them."}, "search": ["the learned potential PET-MAD, with D3's dispersion, relaxed 32 placings of 2 pairs of endings, and has a work of separation of 1.31 J/m² for this one", "CdTe ends, before relaxing and in one cell of its face, in CdTe, CdTe at 2.3 Å", "ScAl₃ ends, before relaxing and in one cell of its face, in ScAl, Al₂ at 1.4 Å, ScAl at 2.9 Å"], "other_endings": ["in the same DFT with ScAl₃ ending in Al₂, ScAl at 1.4 Å, Al₂ at 2.9 Å, which ranks 0.35 J/m² behind: electron barrier 0.13 eV, hole barrier 1.16 eV, dipole −0.16 eV and work of separation 0.77 J/m², with a bare work function of 4.13 eV for ScAl₃ and Al–Te nearest across (its joined cell's furthest atom, of Cd, moved 1.39 Å; less sure, for charge in r²SCAN's own bands and a rearranged joined cell)"], "bonding": "shortest distance across 2.62 Å (Al–Cd, the film's atom first); contacts within 1.17 times their covalent radii and 0.7 Å of both atoms' shortest: Al–Cd 5.5 per nm² at 2.62–2.93 Å, Al–Te 1.1 per nm² at 2.63 Å, Sc–Te 5.5 per nm² at 2.82–3.14 Å, Sc–Cd 4.4 per nm² at 3.16–3.38 Å", "structure": {"cell_A": [[4.615, 6.527, 0.0], [-9.23, 6.527, 0.0], [0.0, 0.0, 48.0]], "symbols": "Cd Te Cd Te Cd Te Cd Te Cd Te Cd Te Cd Te Cd Te Cd Te Cd Te Cd Te Cd Te Cd Te Cd Te Cd Te Cd Te Cd Te Cd Te Cd Te Cd Te Cd Te Cd Te Cd Te Cd Te Cd Te Cd Te Cd Te Cd Te Cd Te Cd Te Al Al Sc Al Al Al Sc Al Al Al Sc Al Al Al Sc Al Al Al Sc Al Al Al Sc Al Al Al Sc Al Al Al Sc Al Al Al Sc Al Al Al Sc Al Al Al Sc Al Al Al Sc Al Al Al Sc Al Al Al Sc Al Al Al Sc Al Al Al Sc Al", "substrate_atoms": 60, "positions_from_the_learned_potential_A": [[-2.31, 10.26, 8.16], [-4.62, 11.57, 7.35], [-4.62, 6.46, 9.77], [-2.31, 8.11, 9.9], [-2.31, 9.79, 12.16], [-4.62, 11.42, 12.16], [-4.62, 13.05, 14.47], [-2.31, 8.16, 14.47], [-2.31, 9.79, 16.78], [-4.62, 11.42, 16.78], [-4.62, 6.53, 19.08], [-2.31, 8.16, 19.08], [-2.31, 9.79, 21.39], [-4.62, 11.42, 21.39], [-4.62, 6.53, 23.7], [-2.31, 8.16, 23.7], [-2.31, 9.78, 25.96], [-4.64, 11.38, 25.93], [-4.32, 4.23, 28.89], [-2.73, 8.2, 28.31], [2.3, 3.73, 8.16], [-0.0, 5.04, 7.35], [-4.62, 12.99, 9.77], [-6.93, 8.11, 9.9], [2.31, 3.26, 12.16], [0.0, 4.9, 12.16], [0.0, 6.53, 14.47], [-6.92, 8.16, 14.47], [2.31, 3.26, 16.78], [0.0, 4.9, 16.78], [0.0, 0.0, 19.08], [-6.92, 8.16, 19.08], [-6.92, 9.79, 21.39], [0.0, 4.9, 21.39], [0.0, 0.0, 23.7], [-6.92, 8.16, 23.7], [2.24, 3.3, 26.0], [0.05, 5.1, 26.17], [-4.54, 12.87, 28.28], [-6.74, 7.9, 28.16], [-2.31, 3.73, 8.16], [-4.62, 5.04, 7.35], [-0.0, 6.46, 9.77], [2.3, 8.11, 9.9], [-2.31, 3.26, 12.16], [-4.62, 4.9, 12.16], [-4.62, 6.53, 14.47], [2.31, 8.16, 14.47], [-2.31, 3.26, 16.78], [-4.62, 4.9, 16.78], [0.0, 6.53, 19.08], [2.31, 8.16, 19.08], [-2.31, 3.26, 21.39], [-4.62, 4.9, 21.39], [0.0, 6.53, 23.7], [2.31, 8.16, 23.7], [-2.25, 3.5, 25.74], [-4.66, 4.93, 26.12], [-0.51, 6.34, 28.75], [-1.75, 2.07, 28.18], [2.02, 4.55, 40.65], [-4.81, 9.38, 40.65], [-7.17, 8.6, 39.17], [-0.25, 3.7, 39.39], [-4.85, 9.4, 37.78], [2.04, 4.53, 37.79], [-0.25, 3.7, 36.31], [-7.17, 8.59, 36.3], [2.04, 4.53, 34.83], [-4.85, 9.4, 34.83], [-7.16, 8.6, 33.43], [-0.25, 3.69, 33.35], [-4.83, 9.4, 31.92], [2.01, 4.53, 31.87], [-0.35, 3.61, 30.29], [-7.16, 8.67, 30.63], [-2.6, 7.81, 40.65], [-0.2, 6.12, 40.65], [-2.55, 5.33, 39.17], [-4.86, 6.96, 39.39], [-0.23, 6.14, 37.78], [-2.57, 7.79, 37.79], [-4.86, 6.96, 36.31], [-2.55, 5.33, 36.3], [-2.57, 7.79, 34.82], [-0.24, 6.14, 34.83], [-2.55, 5.34, 33.43], [-4.87, 6.96, 33.37], [-0.22, 6.11, 31.9], [-2.57, 7.79, 31.96], [-4.79, 7.06, 30.27], [-2.51, 5.34, 30.57], [-0.29, 1.28, 40.65], [-7.12, 6.12, 40.65], [-4.86, 11.86, 39.17], [2.06, 6.96, 39.39], [-7.15, 6.14, 37.78], [-0.26, 1.26, 37.79], [2.06, 6.96, 36.31], [-4.86, 11.86, 36.3], [-0.26, 1.26, 34.83], [-7.15, 6.14, 34.82], [-4.88, 11.85, 33.45], [2.05, 6.96, 33.38], [-7.15, 6.15, 31.89], [-0.25, 1.24, 31.94], [2.1, 7.01, 30.39], [-4.91, 11.77, 30.62], [-4.91, 4.55, 40.65], [-2.51, 2.85, 40.65], [-0.25, 8.6, 39.17], [-2.56, 10.23, 39.39], [-2.54, 2.87, 37.78], [-4.88, 4.53, 37.79], [-2.55, 10.23, 36.31], [-0.25, 8.59, 36.3], [-4.87, 4.52, 34.83], [-2.55, 2.87, 34.83], [-0.26, 8.6, 33.4], [-2.55, 10.25, 33.37], [-2.55, 2.89, 31.96], [-4.88, 4.56, 31.91], [-2.56, 10.21, 30.39], [-0.24, 8.58, 30.51]], "relaxed_positions_A": [[-2.31, 10.26, 8.16], [-4.62, 11.57, 7.35], [-4.62, 6.46, 9.77], [-2.31, 8.11, 9.9], [-2.31, 9.79, 12.16], [-4.62, 11.42, 12.16], [-4.62, 13.05, 14.47], [-2.31, 8.16, 14.47], [-2.31, 9.79, 16.78], [-4.62, 11.42, 16.78], [-4.62, 6.53, 19.08], [-2.31, 8.16, 19.08], [-2.31, 9.79, 21.39], [-4.62, 11.42, 21.39], [-4.62, 6.53, 23.7], [-2.31, 8.16, 23.7], [-2.3, 9.8, 25.96], [-4.65, 11.35, 25.88], [-4.21, 4.16, 28.89], [-2.72, 8.23, 28.27], [2.3, 3.73, 8.16], [-0.0, 5.04, 7.35], [-4.62, 12.99, 9.77], [-6.93, 8.11, 9.9], [2.31, 3.26, 12.16], [0.0, 4.9, 12.16], [0.0, 6.53, 14.47], [-6.92, 8.16, 14.47], [2.31, 3.26, 16.78], [0.0, 4.9, 16.78], [0.0, 0.0, 19.08], [-6.92, 8.16, 19.08], [-6.92, 9.79, 21.39], [0.0, 4.9, 21.39], [0.0, 0.0, 23.7], [-6.92, 8.16, 23.7], [2.23, 3.27, 26.05], [0.05, 5.1, 26.17], [-4.54, 12.8, 28.27], [-6.73, 7.84, 28.14], [-2.31, 3.73, 8.16], [-4.62, 5.04, 7.35], [-0.0, 6.46, 9.77], [2.3, 8.11, 9.9], [-2.31, 3.26, 12.16], [-4.62, 4.9, 12.16], [-4.62, 6.53, 14.47], [2.31, 8.16, 14.47], [-2.31, 3.26, 16.78], [-4.62, 4.9, 16.78], [0.0, 6.53, 19.08], [2.31, 8.16, 19.08], [-2.31, 3.26, 21.39], [-4.62, 4.9, 21.39], [0.0, 6.53, 23.7], [2.31, 8.16, 23.7], [-2.27, 3.52, 25.75], [-4.65, 4.95, 26.14], [-0.59, 6.31, 28.75], [-1.76, 1.97, 28.09], [2.01, 4.54, 40.67], [-4.82, 9.37, 40.67], [-7.17, 8.59, 39.19], [-0.25, 3.69, 39.42], [-4.85, 9.4, 37.8], [2.04, 4.52, 37.81], [-0.25, 3.7, 36.33], [-7.17, 8.59, 36.32], [2.04, 4.52, 34.84], [-4.87, 9.4, 34.86], [-7.16, 8.59, 33.43], [-0.24, 3.68, 33.37], [-4.84, 9.4, 31.95], [2.02, 4.52, 31.84], [-0.37, 3.57, 30.31], [-7.18, 8.64, 30.61], [-2.6, 7.81, 40.67], [-0.2, 6.11, 40.67], [-2.56, 5.33, 39.19], [-4.87, 6.96, 39.42], [-0.23, 6.13, 37.8], [-2.57, 7.79, 37.81], [-4.87, 6.96, 36.33], [-2.56, 5.33, 36.32], [-2.57, 7.79, 34.84], [-0.24, 6.13, 34.84], [-2.55, 5.33, 33.45], [-4.87, 6.95, 33.39], [-0.21, 6.1, 31.91], [-2.58, 7.78, 31.98], [-4.8, 7.07, 30.31], [-2.52, 5.35, 30.63], [-0.29, 1.28, 40.67], [-7.13, 6.11, 40.67], [-4.87, 11.85, 39.19], [2.06, 6.96, 39.42], [-7.16, 6.13, 37.8], [-0.27, 1.26, 37.81], [2.06, 6.96, 36.33], [-4.86, 11.85, 36.32], [-0.25, 1.25, 34.85], [-7.15, 6.13, 34.83], [-4.88, 11.85, 33.45], [2.05, 6.95, 33.39], [-7.15, 6.13, 31.89], [-0.26, 1.24, 31.97], [2.13, 7.03, 30.39], [-4.88, 11.79, 30.65], [-4.91, 4.54, 40.67], [-2.51, 2.85, 40.67], [-0.25, 8.59, 39.19], [-2.56, 10.22, 39.42], [-2.54, 2.87, 37.8], [-4.88, 4.52, 37.81], [-2.56, 10.22, 36.33], [-0.25, 8.59, 36.32], [-4.88, 4.52, 34.85], [-2.54, 2.87, 34.84], [-0.26, 8.59, 33.42], [-2.55, 10.24, 33.4], [-2.56, 2.88, 31.97], [-4.89, 4.56, 31.94], [-2.56, 10.17, 30.41], [-0.24, 8.58, 30.57]], "largest_force_eV_per_A": 0.034}, "notes_on_the_results": {"warnings": ["The joined cell has rearranged, moving an atom of Cd in CdTe by 2.5 Å, and another search could end elsewhere."]}, "run_times": ["structure search with the learned potential PET-MAD and D3 (124 atoms): 319 s on 16 vCPUs (AMD EPYC).", "r²SCAN+rVV10 potentials and edges of a bulk crystal in our DFT code (2 atoms): 4 s on 16 vCPUs (AMD EPYC).", "HSE06 band edges of a bulk crystal in our DFT code (2 atoms): 9 s on 16 vCPUs (AMD EPYC).", "r²SCAN+rVV10 relaxation of a slab in our DFT code, 5 runs (60 to 124 atoms): 48 to 626 s each on 16 vCPUs (Intel Xeon).", "r²SCAN+rVV10 single point of a slab in our DFT code, 5 runs (60 to 124 atoms): 63 to 705 s each on 16 vCPUs (Intel Xeon)."]}